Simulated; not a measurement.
{"series": "Adsorption of EtI on TiN(111)", "what_changes": "how the surface is ended", "about": "These values are gathered from the members' own records, and the series may have further members that aren't given here. A pair of members is compared in the methods that have both. The methods disagree on it if two put it in opposite orders, each by more than any stated margin, and it's otherwise too close to tell if one is within that margin. Signs are counted likewise. A percentage is null where the mean size is within the margin. Agreement between methods doesn't show that they're right.", "quantities": [{"quantity": "adsorption energy, in eV", "methods_and_checks": ["Plane-wave PAW DFT, with one adsorbate in a periodic slab's cell. A learned potential proposed the poses, r²SCAN+rVV10 relaxed the best, and the other functionals took its lowest structure, which they relaxed again on metals and left as it was elsewhere, so another form may be lower in them. Each value is for the lowest structure found in which the adsorbate stays whole, counted from the clean slab and the free adsorbate, and is negative for binding. A member that reacted in every start, or in effect in its lowest structure, is missing. Reactions weren't searched for and no barrier was calculated, so a member with no remark on a lower product may be only metastable too. Members can also differ in their cell, as each one's coverage shows, and unlike surfaces in their slab's thickness and in how fully they're ended."], "members": [{"member": "TiN(111), with a full layer of NH in the places of the next N", "note": "1.1 per nm²; no bond to the surface; its class is unchecked against measurements", "r²SCAN+rVV10": -0.44, "rev-vdW-DF2": -0.38, "vdW-DF2": -0.39}, {"member": "TiN(111), with a full layer of O in the places of the next N", "note": "1.1 per nm²; no bond to the surface; its class is unchecked against measurements", "r²SCAN+rVV10": -0.39, "rev-vdW-DF2": -0.35, "vdW-DF2": -0.38}, {"member": "TiN(111), with a full layer of O in the places of the next N, and H on one O in three", "note": "1.1 per nm²; hydrogen-bonded; its class is unchecked against measurements", "r²SCAN+rVV10": -0.56, "rev-vdW-DF2": -0.52, "vdW-DF2": -0.51}], "agreement": {"margin": 0.05, "all methods": {"on_each_member's_sign": {"agree": 3, "disagree": 0}, "on_each_pair's_order": {"agree": 2, "disagree": 0, "too_close_to_tell": 1}}, "rev-vdW-DF2 against r²SCAN+rVV10": {"on_each_member's_sign": {"agree": 3, "disagree": 0}, "on_each_pair's_order": {"agree": 2, "disagree": 0, "too_close_to_tell": 1}, "mean_difference": 0.0467, "mean_absolute_difference_as_percent_of_the_mean_size": 10.1, "mean_absolute_difference_in_changes_between_members_as_percent_of_their_mean_size": 11.8}, "vdW-DF2 against r²SCAN+rVV10": {"on_each_member's_sign": {"agree": 3, "disagree": 0}, "on_each_pair's_order": {"agree": 2, "disagree": 0, "too_close_to_tell": 1}, "mean_difference": 0.0367, "mean_absolute_difference_as_percent_of_the_mean_size": 7.9, "mean_absolute_difference_in_changes_between_members_as_percent_of_their_mean_size": 23.5}}}]}